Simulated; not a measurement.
{"step": "Mo(NH)I2* → Mo(NH)I* + I*", "face": "β-Mo₂N(001)", "method": "r²SCAN+rVV10 single points in two plane-wave PAW programs, our DFT code and VASP 6.6.1 (at 600 eV, mostly on its GW or hard potentials, with real-space projectors and from a rough start in RPBE), on a saddle and the minima on its two sides, as rev-vdW-DF2 made them from a learned potential's path. They share the slab of 108 atoms, the k-mesh and the smearing. Both values are without spin, so that they can be compared. rev-vdW-DF2 found no moment at the saddle, though r²SCAN may have a lower, magnetic state. The minima needn't be the lowest states of the reactants and products, and a star marks what is adsorbed. This tests the programs, and says nothing of the functional's own error.", "bonded": {"before": "Mo to 3 Mo; I to 2 Mo (×2); N to 1 Mo", "top": "Mo to 3 Mo; I to 2 Mo (×2); N to 1 Mo", "after": "Mo to 4 Mo; I to 4 Mo; I to 1 Mo; N to 1 Mo"}, "top_above_the_minimum_before_it_eV": {"our DFT code": 0.064, "VASP": 0.064, "difference": "0.000 eV, of values near zero"}, "top_above_the_minimum_after_it_eV": {"our DFT code": 0.191, "VASP": 0.196, "difference": "0.005 eV, 2.6% of their mean size"}, "run_times": ["r²SCAN+rVV10 single point on a slab in our DFT code, with a search for lower electronic states, 3 runs (113 atoms): 220 to 709 s each on 16 vCPUs (AMD EPYC, Intel Xeon)."]}